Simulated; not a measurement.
{"property": "energy of a planar fault in a random alloy", "host": "W", "host_structure": "bcc", "alloy": "W(1−x)Mo(x) at x = 0.5", "fault": "midpoint of the slip by 1/2[1 -1 1] on (1 1 0)", "series": ["The midpoint of the slip by 1/2[1 -1 1] on (1 1 0) in bcc W(1−x)Mo(x)"], "definition": "The energy is the excess over the same cell before it slips, for each unit of area. The midpoint lies at or near the top of the slip's barrier. It's the mean over six planes, each slipped in turn, with no atoms changing places, and so with no segregation. The alloy is taken as random, in the host's structure, and needn't be stable so.", "method": "r²SCAN, with plane waves and PAW, in a leaning periodic cell of 72 atoms with no vacuum, and one fault in its 13 Å. The cell is a special quasirandom one of our own making, with as many guests in each plane, annealed so that their pairs, and the changes in those on slipping, are near a random alloy's. Its volume and atoms were relaxed. After each slip the atoms and the cell's height relaxed again, with each atomic plane's centre held sideways. The plane waves faded out smoothly about a cutoff of 450 eV, with Gaussian smearing of 0.2 eV, and energies are taken to zero width. It was relaxed on 3×3×2 k-points, and its energy is on 6×5×4. The DFT code's search for lower electronic states ran on each final structure, on the coarser mesh, and included magnetic ones. PBEsol and RPBE repeated every slip as single points on r²SCAN's structures, at 330 and 330 eV. The structures were scaled by 0.995 for PBEsol and 1.009 for RPBE, which brings the pure host to that functional's own volume. There is no spin–orbit coupling, and no vibration or temperature. r²SCAN took 3 such cells, from different seeds, and the energy is their mean. The other methods took the first alone, and add r²SCAN's change from that to the mean. The details below are the first's.", "known_errors": "The energy of slip hasn't been checked against measurements. Denser k-meshes moved three metallic alloys' energies by about 2 mJ/m² or less, which is up to a third of a small one. Six pure metals in this short cell were within 3 mJ/m² of their own records, which is 16% for Ag. Dilute cells from different seeds can be alike, and then understate the error. ", "fault_energy_mJ_per_m2": {"r2SCAN": 1759, "PBEsol": 1668, "RPBE": 1548}, "agreement": "The methods agree on the sign. They span 211, or 13% of their mean size.", "by_cell_r2SCAN_mJ_per_m2": [1759, 1759, 1758], "by_slip_mJ_per_m2": {"r2SCAN": [1760, 1758, 1756, 1760, 1762, 1756], "PBEsol": [1668, 1667, 1666, 1669, 1670, 1665], "RPBE": [1549, 1547, 1546, 1550, 1551, 1545]}, "standard_deviation_of_single_slips_r2SCAN_mJ_per_m2": 2.3, "at_the_fault_r2SCAN": {"on_the_coarser_mesh_mJ_per_m2": 1738, "expansion_along_the_normal_ang": 0.19, "bonds_across_a_plane": {"Mo–Mo": {"count": 6.0, "mean_ang": 2.798}, "Mo–W": {"count": 12.0, "mean_ang": 2.794}, "W–W": {"count": 6.0, "mean_ang": 2.792}}}, "before_the_slip_r2SCAN": {"a_ang": 3.16, "a_over_the_host's": 0.9972, "bonds_in_the_cell": {"Mo–Mo": {"count": 71.0, "mean_ang": 2.735}, "Mo–W": {"count": 146.0, "mean_ang": 2.736}, "W–W": {"count": 71.0, "mean_ang": 2.739}}, "mean_bader_charges_e": {"Mo": 0.09, "W": -0.09}, "cell_ang": [[7.298, -5.16, 0.0], [1.824, 10.321, 0.0], [0.0, 0.0, 13.407]], "atoms_ang": ["Mo 0.912 1.293 1.115", "Mo 7.299 -1.292 1.117", "Mo 3.645 1.288 1.121", "W 2.735 3.868 1.117", "W 6.384 1.287 1.115", "W 5.473 3.867 1.119", "Mo 1.824 6.451 1.112", "W 8.212 3.870 1.119", "W 4.558 6.449 1.121", "W 1.831 -1.284 1.114", "Mo 5.474 -3.868 1.118", "Mo 4.565 -1.288 1.118", "Mo 0.002 -0.003 3.350", "W 6.389 -2.582 3.353", "Mo 2.735 0.002 3.354", "Mo 1.825 2.582 3.350", "W 5.475 0.002 3.352", "Mo 4.558 2.580 3.355", "Mo 0.914 5.159 3.348", "W 7.292 2.576 3.352", "Mo 3.649 5.159 3.353", "W 2.734 7.738 3.346", "W 6.388 5.163 3.353", "W 3.648 -2.574 3.354", "W 0.916 1.294 5.584", "W 7.300 -1.285 5.583", "Mo 3.648 1.290 5.585", "W 2.739 3.868 5.591", "Mo 6.384 1.292 5.590", "Mo 5.475 3.869 5.584", "Mo 1.821 6.449 5.585", "Mo 8.212 3.870 5.584", "Mo 4.557 6.447 5.584", "W 1.823 -1.293 5.590", "W 5.473 -3.869 5.591", "W 4.563 -1.288 5.586", "W -0.001 -0.001 7.820", "Mo 6.389 -2.577 7.821", "Mo 2.735 0.001 7.821", "Mo 1.822 2.580 7.820", "Mo 5.476 0.001 7.821", "W 4.558 2.578 7.816", "W 0.916 5.164 7.824", "W 7.297 2.584 7.823", "Mo 3.649 5.158 7.822", "W 2.735 7.734 7.825", "Mo 6.382 5.158 7.818", "W 3.649 -2.579 7.818", "W 0.913 1.291 10.059", "Mo 7.300 -1.293 10.057", "Mo 3.647 1.293 10.052", "Mo 2.737 3.869 10.053", "W 6.382 1.286 10.052", "W 5.474 3.869 10.055", "Mo 1.821 6.448 10.062", "Mo 8.214 3.869 10.056", "W 4.558 6.455 10.054", "Mo 1.826 -1.287 10.054", "W 5.473 -3.872 10.050", "W 4.563 -1.288 10.055", "Mo 0.005 0.000 12.292", "W 6.388 -2.583 12.286", "Mo 2.738 0.007 12.287", "Mo 1.824 2.581 12.291", "Mo 5.472 -0.003 12.289", "W 4.559 2.576 12.291", "Mo 0.908 5.155 12.291", "W 7.298 2.578 12.287", "W 3.647 5.160 12.287", "Mo 2.738 7.742 12.291", "W 6.388 5.163 12.291", "W 3.646 -2.575 12.291"]}, "run_times": ["r²SCAN relaxation of the perfect crystal, in the DFT code (1 atoms): 11 s on 8 vCPUs (AMD EPYC).", "r²SCAN relaxation and single point of the perfect alloy, in the DFT code, 3 runs (72 atoms): 807 to 1,117 s each on 16 vCPUs (AMD EPYC).", "r²SCAN relaxation and single point of the alloy, slipped on one plane, in the DFT code, 18 runs (72 atoms): 696 to 3,232 s each on 16 vCPUs (AMD EPYC, Intel Xeon).", "PBEsol search for the perfect crystal's volume, in the DFT code (1 atoms): 5 s on 8 vCPUs (AMD EPYC).", "PBEsol single points on r²SCAN's structures, in the DFT code, 7 runs (72 atoms): 223 to 718 s each on 16 vCPUs (AMD EPYC, AMD EPYC 9755, Intel Xeon).", "RPBE search for the perfect crystal's volume, in the DFT code (1 atoms): 5 s on 8 vCPUs (AMD EPYC).", "RPBE single points on r²SCAN's structures, in the DFT code, 7 runs (72 atoms): 198 to 559 s each on 16 vCPUs (AMD EPYC, AMD EPYC 9755, Intel Xeon)."]}